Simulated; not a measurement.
{"formula": "TaPd4Pt4", "space_group": "I4/mmm", "property": "Bader charges", "method": {"name": "r²SCAN, with Bader's analysis of the density", "program": "our DFT code", "known_error": "In our tests on over 100 crystals, our DFT code's and VASP's mean charges of an element differed by 0.01 e in the median, and by about 0.3 e at most, in perchlorates, where our DFT code's match a calculation with all the electrons."}, "notes": ["A Bader charge is not an oxidation state: in a salt it's usually smaller, and in an alloy it also counts how the atoms share the space.", "Our own script averages the atoms' charges, and gives any maximum of the density on a bond between two like atoms of a non-metal or metalloid to those atoms.", "Electrons between the atoms, as in an electride, count as an atom's unless the density has a maximum there.", "The values leave out spin–orbit coupling."], "values": {"mean_charges_e": {"Ta": 1.87, "Pd": -0.05, "Pt": -0.42}, "mean_basin_volumes_Å3": {"Ta": 11.6, "Pd": 14.7, "Pt": 16.7}}, "structure": {"cell": {"a": 8.339, "c": 3.947}, "sites": [["Ta", "2a", 0, 0, 0], ["Pd", "8i", 0.3303, 0, 0], ["Pt", "8h", 0.3369, 0.3369, 0]], "relaxed_in": "r²SCAN", "starting_structure": "a guess, made by putting other elements into another crystal's structure, and relaxing or resizing it with learned potentials"}, "ground_state": {"method": "r²SCAN", "program": "our DFT code", "energy_above_hull_meV_per_atom": 0, "magnetic_order": "none"}, "run_times": {"this_property": ["Our DFT code, r²SCAN single point with Bader charges (9 atoms, 648 k-points): 28 s on 4 vCPUs (AMD EPYC)."]}}